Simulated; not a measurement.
{"formula": "Sc2Ir3Ga", "space_group": "P-3m1", "property": "Bader charges", "method": {"name": "r²SCAN, with Bader's analysis of the density", "program": "our DFT code", "known_error": "In our tests on over 100 crystals, our DFT code's and VASP's mean charges of an element differed by 0.01 e in the median, and by about 0.3 e at most, in perchlorates, where our DFT code's match a calculation with all the electrons."}, "notes": ["Sites are numbered by element in the order of the structure's list, and are given only where an element's atoms differ by 0.05 e or more.", "A Bader charge is not an oxidation state: in a salt it's usually smaller, and in an alloy it also counts how the atoms share the space.", "Our own script averages the atoms' charges, and gives any maximum of the density on a bond between two like atoms of a non-metal or metalloid to those atoms.", "Electrons between the atoms, as in an electride, count as an atom's unless the density has a maximum there.", "The values leave out spin–orbit coupling."], "caution": "The crystal's structure or ground state is in some doubt; see the notes after the results.", "values": {"mean_charges_e": {"Sc": 1.62, "Ir": -1.29, "Ga": 0.65}, "charges_of_unlike_sites_e": {"Ir1": -1.28, "Ir2": -1.16, "Ir3": -1.45}, "mean_basin_volumes_Å3": {"Sc": 9.0, "Ir": 21.2, "Ga": 11.5}}, "structure": {"cell": {"a": 4.443, "c": 10.894}, "sites": [["Sc", "1a", 0, 0, 0], ["Sc", "1b", 0, 0, 0.5], ["Sc", "2d", "1/3", "2/3", 0.1742], ["Ir", "2c", 0, 0, 0.2536], ["Ir", "2d", "1/3", "2/3", 0.419], ["Ir", "2d", "1/3", "2/3", 0.9138], ["Ga", "2d", "1/3", "2/3", 0.6643]], "relaxed_in": "r²SCAN", "starting_structure": "a guess, made by putting other elements into another crystal's structure, and relaxing or resizing it with learned potentials"}, "ground_state": {"method": "r²SCAN", "program": "our DFT code", "energy_above_hull_meV_per_atom": 12, "magnetic_order": "none"}, "notes_on_the_results": {"notes": ["The remaining notes are on the crystal's structure and ground state.", "The ground state's bands, in r²SCAN, touch or overlap only slightly, and that functional can close a real gap."]}, "run_times": {"this_property": ["Our DFT code, r²SCAN single point with Bader charges (12 atoms, 605 k-points): 25 s on 4 vCPUs (AMD EPYC)."]}}